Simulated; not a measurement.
{"material": "Pd5ZnP", "structure_type": "space group P4/mmm", "space_group": "P4/mmm (123)", "method": "Plane-wave PAW DFT, on a perfect, fully ordered crystal. r²SCAN, PBEsol and RPBE each relaxed it at 0 K within its space group, and searched its primitive cell for a lower electronic or magnetic state. Each keeps its own lattice. The main method is r²SCAN, whose lattice and moments any further method takes, with no such search. Spin–orbit coupling is left out unless it's named. The values are thermal means at 295 K over the interpolated bands' Fermi surface, of both spins. ρλ is the resistivity times the mean free path if every state has the same path, and at equal specularity and reflection a lower one usually means that walls and grain boundaries cost less. Its mean is that of the mean conductivity. The ballistic conductance is per area of the named plane. Sheets are counted in the double-zone scheme where the space group sticks bands together. These values have no lab check of their own.", "conventional_cell_by_method": {"r²SCAN": {"a_A": 3.8918, "c_A": 6.8036}, "PBEsol": {"a_A": 3.8667, "c_A": 6.7508}, "RPBE": {"a_A": 3.9571, "c_A": 6.9321}}, "primitive_cell_in_r²SCAN": {"vectors_A": [[3.8918, 0.0, 0.0], [0.0, 3.8918, 0.0], [0.0, 0.0, 6.8036]], "fractional_sites": [["Pd", 0.0, 0.0, 0.0], ["Pd", 0.0, 0.5, 0.2924], ["Pd", 0.5, 0.0, 0.2924], ["Pd", 0.0, 0.5, 0.7076], ["Pd", 0.5, 0.0, 0.7076], ["Zn", 0.5, 0.5, 0.0], ["P", 0.0, 0.0, 0.5]]}, "by_method": {"r²SCAN": {"rho_lambda_1e-16_ohm_m2": {"along a": 17.4, "along c": 12.2, "mean": 15.2}, "ballistic_conductance_1e15_S_m2": {"(001)": 0.548, "(100)": 0.419, "(110)": 0.46, "(101)": 0.484, "(111)": 0.485, "mean over all planes": 0.492}, "area_of_both_spins_per_A2": 20.1, "mean_speed_1e5_m_s": 6.76, "states_per_eV_and_atom": 0.289}, "PBEsol": {"rho_lambda_1e-16_ohm_m2": {"along a": 16.4, "along c": 11.6, "mean": 14.4}, "ballistic_conductance_1e15_S_m2": {"(001)": 0.576, "(100)": 0.447, "(110)": 0.488, "(101)": 0.512, "(111)": 0.51, "mean over all planes": 0.52}, "area_of_both_spins_per_A2": 21.2, "mean_speed_1e5_m_s": 6.13, "states_per_eV_and_atom": 0.357}, "RPBE": {"rho_lambda_1e-16_ohm_m2": {"along a": 17.8, "along c": 12.8, "mean": 15.8}, "ballistic_conductance_1e15_S_m2": {"(001)": 0.523, "(100)": 0.408, "(110)": 0.449, "(101)": 0.469, "(111)": 0.471, "mean over all planes": 0.476}, "area_of_both_spins_per_A2": 19.4, "mean_speed_1e5_m_s": 6.07, "states_per_eV_and_atom": 0.334}, "r²SCAN with spin–orbit coupling": {"rho_lambda_1e-16_ohm_m2": {"along a": 17.6, "along c": 12.2, "mean": 15.3}, "ballistic_conductance_1e15_S_m2": {"(001)": 0.547, "(100)": 0.414, "(110)": 0.455, "(101)": 0.481, "(111)": 0.481, "mean over all planes": 0.489}, "area_of_both_spins_per_A2": 19.9, "mean_speed_1e5_m_s": 6.65, "states_per_eV_and_atom": 0.292}, "LAK": {"rho_lambda_1e-16_ohm_m2": {"along a": 17.2, "along c": 12.4, "mean": 15.3}, "ballistic_conductance_1e15_S_m2": {"(001)": 0.539, "(100)": 0.42, "(110)": 0.462, "(101)": 0.484, "(111)": 0.487, "mean over all planes": 0.491}, "area_of_both_spins_per_A2": 20.0, "mean_speed_1e5_m_s": 7.02, "states_per_eV_and_atom": 0.275}, "TASK": {"rho_lambda_1e-16_ohm_m2": {"along a": 17.5, "along c": 12.3, "mean": 15.4}, "ballistic_conductance_1e15_S_m2": {"(001)": 0.54, "(100)": 0.415, "(110)": 0.455, "(101)": 0.481, "(111)": 0.482, "mean over all planes": 0.488}, "area_of_both_spins_per_A2": 19.9, "mean_speed_1e5_m_s": 7.38, "states_per_eV_and_atom": 0.26}, "HSE06": {"rho_lambda_1e-16_ohm_m2": {"along a": 17.9, "along c": 13.0, "mean": 15.9}, "ballistic_conductance_1e15_S_m2": {"(001)": 0.512, "(100)": 0.402, "(110)": 0.442, "(101)": 0.465, "(111)": 0.47, "mean over all planes": 0.471}, "area_of_both_spins_per_A2": 19.2, "mean_speed_1e5_m_s": 8.1, "states_per_eV_and_atom": 0.227}}, "mean_rho_lambda": {"range_across_methods_as_percent_of_their_mean": 9.7, "over_copper's_in_the_same_functional": {"r²SCAN": 2.32, "PBEsol": 2.21, "RPBE": 2.28, "r²SCAN with spin–orbit coupling": 2.33, "LAK": 2.32, "TASK": 2.34, "HSE06": 2.42}}, "sheets_in_r²SCAN_at_0_K_with_at_least_1_percent_of_the_area": [{"copies": 1, "form": "open", "percent_of_the_area": 71.0, "mean_speed_1e5_m_s": 6.72}, {"copies": 1, "form": "closed, around holes", "percent_of_the_area": 23.0, "mean_speed_1e5_m_s": 7.14}, {"copies": 1, "form": "closed, around electrons", "percent_of_the_area": 4.5, "mean_speed_1e5_m_s": 6.22}, {"copies": 2, "form": "closed, around holes", "percent_of_the_area": 1.2, "mean_speed_1e5_m_s": 4.62}], "percent_of_the_projected_states_within_0.1_eV_of_the_Fermi_level_in_r²SCAN": {"Pd s": 12, "Pd p": 7, "Pd d": 54, "Zn s": 7, "Zn p": 1, "Zn d": 1, "P s": 2, "P p": 17}, "run_times": ["r²SCAN relaxation of the crystal, with a search for lower electronic states, in the DFT code (7 atoms): 97 s on 32 vCPUs (Intel Xeon).", "PBEsol relaxation of the crystal, with a search for lower electronic states, in the DFT code (7 atoms): 32 s on 32 vCPUs (AMD EPYC).", "RPBE relaxation of the crystal, with a search for lower electronic states, in the DFT code (7 atoms): 72 s on 32 vCPUs (Intel Xeon).", "r²SCAN Fermi surface, in the DFT code (7 atoms): 40 s on 16 vCPUs (Intel Xeon).", "PBEsol Fermi surface, in the DFT code (7 atoms): 30 s on 16 vCPUs (Intel Xeon).", "RPBE Fermi surface, in the DFT code (7 atoms): 19 s on 16 vCPUs (AMD EPYC 9755).", "r²SCAN with spin–orbit coupling Fermi surface, in the DFT code (7 atoms): 84 s on 16 vCPUs (Intel Xeon Platinum 8259CL).", "LAK Fermi surface, in the DFT code (7 atoms): 12 s on 16 vCPUs (AMD EPYC 9R45).", "TASK Fermi surface, in the DFT code (7 atoms): 17 s on 16 vCPUs (Intel Xeon 6975P-C).", "HSE06 Fermi surface, in the DFT code (7 atoms): 31 s on 16 vCPUs (AMD EPYC)."]}